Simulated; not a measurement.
{"material": "P6/mmm BaAg₅(11-21) on Pmc2₁ AlInN₂(010) [wurtzite (10-10)]", "family": "metals on semiconductors and insulators", "design": {"substrate": "AlInN2", "film": "BaAg5", "fit": 1}, "method": "One abrupt interface between two stoichiometric slabs in vacuum, at 0 K, with the film strained to the substrate. Indices are on the axes of each space group's standard setting. Each crystal was relaxed beforehand in r²SCAN+rVV10 in VASP. The learned potential PET-MAD ranked its faces and endings, and with D3 chose the arrangement, and but for magnetic metals and some other magnets set the film's thinning and inner displacements and each slab's far face, which DFT holds as they are. r²SCAN+rVV10 in our DFT code (PAW, 480 eV, dipole correction) relaxed up to 6 Å on each side of the interface, and the same atoms of each slab alone, for up to three pairs of endings. The values are those of the pair with the highest work of separation less the cost of its two cuts, which is the potential's less what the bare slabs gain in DFT. Band edges are those of the unstrained bulk crystals in HSE06, plus any spin–orbit shift from r²SCAN in VASP, lined up by the atoms' potentials in each slab's middle, and followed to the interface along any field there.", "check_against_measurements": {"summary": "The barriers were compared with published measurements on 249 pairs, whatever face was measured and with a pair's two barriers related by its measured gap, and were 0.45 eV off for electrons and 0.53 for holes (root mean square), with the largest misses on wide gaps. Their differences between two substrates under one metal beat predicting none, though for electrons only narrowly without the gaps of over 5 eV, but those between two metals on one substrate didn't: they were 0.44 eV off against 0.38, though 70% of those measured at 0.2 eV or more had the right sign. The works were compared with those of 62 pairs, mostly from liquid drops on ceramics or glass and then raised by 28% (the median by which the solid metals' calculated surface energies exceed their liquids' measured surface tensions), and were 0.76 J/m² too high on average, most of all on nitrides, SiC and diamond, and their differences were worse than predicting none (1.04 against 0.54 J/m²). The dipole is unchecked. Where two metals' barriers were calculated to differ by 0.65 eV or more, the measured difference was typically a third of that, so a ranking of metals is the calculation's, and may not hold in real contacts. The 25 electron barriers that were calculated at 0.6 eV or less, with 1.5 eV or more for holes, were 0.5 eV too low on average. About a fifth of the library was added after this comparison: most of its magnets, ordered alloys and semimetals, every crystal of over 24 atoms, and those with Pr, Nd or a noble gas. Eleven electron barriers with those metals, seven of them Cr's, were then 0.77 eV off, or 0.43 without Cr on BN, which was 2.2 eV too low. Three more were stopped unfinished.", "properties": {"electron barrier": {"bar": "missed, with an error in a change of substrate of 0.63 eV, against a bar of 0.40 and 1.31 for predicting no change", "least_change_taken_as_resolved": "0.65 eV"}, "hole barrier": {"bar": "missed, with an error in a change of substrate of 0.80 eV, against a bar of 0.40 and 1.71 for predicting no change", "least_change_taken_as_resolved": "0.8 eV"}}, "failed": {"a barrier's change between two metals on one substrate": "an error of 0.44 eV, against a bar of 0.40 and 0.38 for predicting no change", "work of separation": "an error in a change of 1.04 J/m², against a bar of 0.45 and 0.54 for predicting no change"}}, "known_limit": "Against measurements of liquid metals on crystals with a gap, this method's works of separation did worse than predicting no change. They are those of ideal, clean faces, and can be many times the measured ones, above all on diamond, SiC and nitrides.", "warnings": ["Under this face, AlInN₂'s ordered cell has planes with unlike shares of In and Al, where a random alloy's are alike. So its bare levels and the values belong to this ordering and ending, and needn't be the alloy's.", "AlInN₂ is a small ordered cell, which stands for a crystal whose mixed atoms are usually disordered. Its gap and band edges may differ from a random one's by a few tenths of an eV.", "Nothing tests how far the two crystals would react in time, or whether this interface could be grown. Other faces, endings or oxygen contents can give very different values."], "substrate": {"formula": "AlInN2", "space_group": "Pmc2_1", "lattice_lengths_A": [3.288, 5.762, 5.368], "face": "(010)", "cells_in_the_ending": 1, "outer_planes_before_relaxing": "InN, AlN at 1.0 Å, AlN at 2.7 Å", "on_the_relaxed_bare_face": "each element's outermost atom lies at a depth of 0.0 Å for N, 0.1 Å for In and 0.8 Å for Al", "hse06_gap_eV": 2.51, "r2scan_rvv10_gap_without_spin_orbit_coupling_eV": 1.75, "spin_orbit_coupling_included": true, "bare_ionisation_energy_eV": 6.04, "bare_electron_affinity_eV": 3.53}, "film": {"formula": "BaAg5", "space_group": "P6/mmm", "lattice_lengths_A": [5.825, 5.825, 4.541], "face": "(11-21)", "cells_in_the_ending": 1, "outer_planes_before_relaxing": "BaAg₄, Ag at 1.2 Å, BaAg₄ at 2.5 Å", "on_the_relaxed_bare_face": "each element's outermost atom lies at a depth of 0.0 Å for Ba and 0.2 Å for Ag", "note": "The lattice lengths are the unstrained crystal's, and the bare levels the strained film's.", "bare_work_function_eV": 3.32}, "fit": "2 cells of BaAg₅(11-21) on 6 of AlInN₂(010), with [1-100] along [100], in 105.9 Å² and 252 atoms; the film is strained by −0.5% and −2.2% in the plane and +1.6% along its normal", "values": {"electron_barrier_eV": 1.08, "hole_barrier_eV": 1.44, "work_of_separation_J_per_m2": 1.84, "shortest_distance_across_A": 2.26, "interface_dipole_eV": -1.28}, "standard_errors": {}, "definitions": {"electron_barrier_eV": "The substrate's conduction edge less the Fermi level.", "hole_barrier_eV": "The Fermi level less the substrate's valence edge.", "work_of_separation_J_per_m2": "The energy to part the interface into two relaxed slabs, with the film still strained.", "shortest_distance_across_A": "The shortest distance between an atom of the substrate and one of the film.", "interface_dipole_eV": "How far joining raises the film's levels against the substrate's, from where a common vacuum level puts them."}, "search": ["the learned potential PET-MAD, with D3's dispersion, relaxed 32 placings of 2 pairs of endings, and has a work of separation of 1.83 J/m² for this one", "AlInN₂ ends, before relaxing and in one cell of its face, in InN, AlN at 1.0 Å, AlN at 2.7 Å", "BaAg₅ ends, before relaxing and in one cell of its face, in BaAg₄, Ag at 1.2 Å, BaAg₄ at 2.5 Å", "AlInN₂'s indices are on its ordered cell's axes, and its (010) is the (10-10) face of its parent wurtzite"], "other_endings": ["in the same DFT with BaAg₅ ending in Ag, BaAg₄ at 1.2 Å, Ag at 2.5 Å, which ranks 0.13 J/m² behind: electron barrier 0.97 eV, hole barrier 1.55 eV, dipole −1.18 eV and work of separation 1.72 J/m², with a bare work function of 3.32 eV for BaAg₅ and Ag–N nearest across (its joined cell's furthest atom, of Ag, moved 0.71 Å)"], "bonding": "shortest distance across 2.26 Å (Ag–N, the film's atom first); contacts within 1.17 times their covalent radii and 0.7 Å of both atoms' shortest: Ag–N 3.8 per nm² at 2.26–2.35 Å, Ba–N 1.9 per nm² at 2.52–2.53 Å, Ag–In 5.7 per nm² at 2.67–2.94 Å", "structure": {"cell_A": [[9.864, 0.0, 0.0], [0.0, 10.736, 0.0], [0.0, 0.0, 48.0]], "symbols": "In N Al N N Al N In In N Al N N Al N In In N Al N N Al N In In N Al N N Al N In In N Al N N Al N In In N Al N N Al N In In N Al N N Al N In In N Al N N Al N In In N Al N N Al N In In N Al N N Al N In In N Al N N Al N In In N Al N N Al N In In N Al N N Al N In In N Al N N Al N In In N Al N N Al N In In N Al N N Al N In In N Al N N Al N In In N Al N N Al N In In N Al N N Al N In In N Al N N Al N In In N Al N N Al N In In N Al N N Al N In In N Al N N Al N In In N Al N N Al N In Ag Ba Ag Ag Ag Ag Ag Ba Ag Ag Ag Ag Ag Ba Ag Ag Ag Ag Ag Ba Ag Ag Ag Ag Ag Ba Ag Ag Ag Ag Ag Ba Ag Ag Ag Ag Ag Ba Ag Ag Ag Ag Ag Ba Ag Ag Ag Ag Ag Ba Ag Ag Ag Ag Ag Ba Ag Ag Ag Ag", "substrate_atoms": 192, "positions_from_the_learned_potential_A": [[9.86, 5.17, 7.09], [9.86, 3.13, 6.93], [1.64, 2.66, 7.72], [1.64, 0.78, 7.96], [1.64, 3.48, 9.48], [1.64, 5.35, 9.7], [9.86, 0.51, 10.51], [9.86, 2.69, 10.58], [0.0, 5.36, 12.61], [0.0, 3.18, 12.69], [1.64, 2.67, 13.55], [1.64, 0.8, 13.7], [1.64, 3.48, 15.25], [1.64, 5.36, 15.4], [0.0, 0.5, 16.26], [0.0, 2.68, 16.34], [0.0, 5.36, 18.37], [0.0, 3.18, 18.45], [1.64, 2.67, 19.31], [1.64, 0.8, 19.47], [1.64, 3.48, 21.01], [1.64, 5.36, 21.16], [0.0, 0.5, 22.03], [0.0, 2.68, 22.1], [9.85, 5.36, 24.11], [9.86, 3.19, 24.22], [1.65, 2.67, 25.07], [1.65, 0.79, 25.22], [1.66, 3.48, 26.8], [1.65, 5.38, 26.9], [9.86, 0.49, 27.79], [9.84, 2.67, 27.84], [9.86, 10.54, 7.09], [9.86, 8.5, 6.93], [1.64, 8.03, 7.72], [1.64, 6.15, 7.96], [1.64, 8.84, 9.48], [1.64, 10.71, 9.7], [9.86, 5.88, 10.51], [9.86, 8.06, 10.58], [0.0, 10.73, 12.61], [0.0, 8.55, 12.69], [1.64, 8.04, 13.55], [1.64, 6.16, 13.7], [1.64, 8.85, 15.25], [1.64, 10.73, 15.4], [0.0, 5.87, 16.26], [0.0, 8.05, 16.34], [0.0, 10.73, 18.37], [0.0, 8.55, 18.45], [1.64, 8.04, 19.31], [1.64, 6.16, 19.47], [1.64, 8.85, 21.01], [1.64, 10.73, 21.16], [0.0, 5.87, 22.03], [0.0, 8.05, 22.1], [0.01, 10.73, 24.11], [0.01, 8.56, 24.22], [1.66, 8.04, 25.06], [1.64, 6.16, 25.19], [1.69, 8.84, 26.77], [1.65, 10.72, 26.93], [0.01, 5.86, 27.78], [0.04, 8.04, 27.84], [3.29, 5.17, 7.09], [3.29, 3.13, 6.93], [4.93, 2.66, 7.72], [4.93, 0.78, 7.96], [4.93, 3.48, 9.48], [4.93, 5.35, 9.7], [3.29, 0.51, 10.51], [3.29, 2.69, 10.58], [3.29, 5.36, 12.61], [3.29, 3.18, 12.69], [4.93, 2.67, 13.55], [4.93, 0.8, 13.7], [4.93, 3.48, 15.25], [4.93, 5.36, 15.4], [3.29, 0.5, 16.26], [3.29, 2.68, 16.34], [3.29, 5.36, 18.37], [3.29, 3.18, 18.45], [4.93, 2.67, 19.31], [4.93, 0.8, 19.47], [4.93, 3.48, 21.01], [4.93, 5.36, 21.16], [3.29, 0.5, 22.03], [3.29, 2.68, 22.1], [3.29, 5.36, 24.11], [3.28, 3.19, 24.2], [4.93, 2.67, 25.05], [4.94, 0.8, 25.19], [4.9, 3.5, 26.73], [4.88, 5.38, 26.91], [3.32, 0.48, 27.73], [3.32, 2.61, 27.87], [3.29, 10.54, 7.09], [3.29, 8.5, 6.93], [4.93, 8.03, 7.72], [4.93, 6.15, 7.96], [4.93, 8.84, 9.48], [4.93, 10.71, 9.7], [3.29, 5.88, 10.51], [3.29, 8.06, 10.58], [3.29, 10.73, 12.61], [3.29, 8.55, 12.69], [4.93, 8.04, 13.55], [4.93, 6.16, 13.7], [4.93, 8.85, 15.25], [4.93, 10.73, 15.4], [3.29, 5.87, 16.26], [3.29, 8.05, 16.34], [3.29, 10.73, 18.37], [3.29, 8.55, 18.45], [4.93, 8.04, 19.31], [4.93, 6.16, 19.47], [4.93, 8.85, 21.01], [4.93, 10.73, 21.16], [3.29, 5.87, 22.03], [3.29, 8.05, 22.1], [3.29, 0.0, 24.12], [3.29, 8.56, 24.2], [4.94, 8.04, 25.05], [4.92, 6.17, 25.19], [4.97, 8.86, 26.73], [4.99, 0.01, 26.91], [3.26, 5.92, 27.77], [3.35, 8.12, 27.91], [6.57, 5.17, 7.09], [6.58, 3.13, 6.93], [8.22, 2.66, 7.72], [8.22, 0.78, 7.96], [8.22, 3.48, 9.48], [8.22, 5.35, 9.7], [6.58, 0.51, 10.51], [6.58, 2.69, 10.58], [6.58, 5.36, 12.61], [6.58, 3.18, 12.69], [8.22, 2.67, 13.55], [8.22, 0.8, 13.7], [8.22, 3.48, 15.25], [8.22, 5.36, 15.4], [6.58, 0.5, 16.26], [6.58, 2.68, 16.34], [6.58, 5.36, 18.37], [6.58, 3.18, 18.45], [8.22, 2.67, 19.31], [8.22, 0.8, 19.47], [8.22, 3.48, 21.01], [8.22, 5.36, 21.16], [6.58, 0.5, 22.03], [6.58, 2.68, 22.1], [6.57, 5.37, 24.12], [6.58, 3.19, 24.2], [8.21, 2.67, 25.06], [8.23, 0.79, 25.19], [8.19, 3.47, 26.77], [8.22, 5.36, 26.93], [6.61, 0.55, 27.77], [6.52, 2.75, 27.91], [6.57, 10.54, 7.09], [6.58, 8.5, 6.93], [8.22, 8.03, 7.72], [8.22, 6.15, 7.96], [8.22, 8.84, 9.48], [8.22, 10.71, 9.7], [6.58, 5.88, 10.51], [6.58, 8.06, 10.58], [6.58, 10.73, 12.61], [6.58, 8.55, 12.69], [8.22, 8.04, 13.55], [8.22, 6.16, 13.7], [8.22, 8.85, 15.25], [8.22, 10.73, 15.4], [6.58, 5.87, 16.26], [6.58, 8.05, 16.34], [6.58, 10.73, 18.37], [6.58, 8.55, 18.45], [8.22, 8.04, 19.31], [8.22, 6.16, 19.47], [8.22, 8.85, 21.01], [8.22, 10.73, 21.16], [6.58, 5.87, 22.03], [6.58, 8.05, 22.1], [6.58, 10.73, 24.11], [6.59, 8.56, 24.2], [8.22, 8.04, 25.07], [8.22, 6.16, 25.22], [8.22, 8.85, 26.8], [8.22, 0.01, 26.89], [6.55, 5.85, 27.73], [6.55, 7.99, 27.86], [2.51, 6.56, 41.07], [2.51, 9.97, 40.45], [9.02, 9.88, 40.13], [5.86, 9.88, 40.12], [0.01, 1.85, 40.06], [5.01, 1.85, 40.06], [2.51, 2.56, 38.92], [2.51, 6.06, 37.68], [4.09, 0.63, 37.66], [0.94, 0.63, 37.66], [0.03, 8.72, 37.65], [5.0, 8.72, 37.64], [2.51, 9.44, 36.43], [2.51, 2.17, 35.19], [4.15, 7.54, 35.19], [0.88, 7.54, 35.19], [4.98, 10.22, 35.19], [0.05, 10.22, 35.19], [2.53, 5.66, 33.96], [2.51, 9.14, 32.68], [8.98, 9.03, 32.84], [5.87, 9.02, 32.76], [0.09, 0.93, 32.71], [4.96, 0.94, 32.62], [2.51, 1.73, 31.41], [7.43, 0.07, 30.12], [3.8, 10.52, 29.83], [0.84, 10.69, 29.89], [0.1, 8.05, 30.52], [0.01, 2.69, 30.52], [7.44, 1.2, 41.07], [7.44, 4.6, 40.45], [4.09, 4.51, 40.13], [0.93, 4.51, 40.12], [4.94, 7.22, 40.06], [0.08, 7.22, 40.06], [7.44, 7.93, 38.92], [7.44, 0.7, 37.68], [9.02, 6.0, 37.66], [5.87, 6.0, 37.66], [4.96, 3.35, 37.65], [0.07, 3.35, 37.64], [7.45, 4.07, 36.43], [7.45, 7.54, 35.19], [9.08, 2.17, 35.19], [5.81, 2.17, 35.19], [0.05, 4.85, 35.19], [4.98, 4.85, 35.19], [7.43, 0.3, 33.95], [7.44, 3.77, 32.66], [4.09, 3.65, 32.77], [0.98, 3.66, 32.85], [5.0, 6.3, 32.62], [0.0, 6.3, 32.71], [7.44, 7.12, 31.39], [2.53, 5.43, 30.13], [9.12, 5.33, 29.9], [6.13, 5.17, 29.84], [4.92, 2.67, 30.31], [5.0, 8.03, 30.32]], "relaxed_positions_A": [[9.86, 5.17, 7.09], [9.86, 3.13, 6.93], [1.64, 2.66, 7.72], [1.64, 0.78, 7.96], [1.64, 3.48, 9.48], [1.64, 5.35, 9.7], [9.86, 0.51, 10.51], [9.86, 2.69, 10.58], [0.0, 5.36, 12.61], [0.0, 3.18, 12.69], [1.64, 2.67, 13.55], [1.64, 0.8, 13.7], [1.64, 3.48, 15.25], [1.64, 5.36, 15.4], [0.0, 0.5, 16.26], [0.0, 2.68, 16.34], [0.0, 5.36, 18.37], [0.0, 3.18, 18.45], [1.64, 2.67, 19.31], [1.64, 0.8, 19.47], [1.64, 3.48, 21.01], [1.64, 5.36, 21.16], [0.0, 0.5, 22.03], [0.0, 2.68, 22.1], [9.85, 5.37, 24.13], [9.86, 3.19, 24.22], [1.64, 2.67, 25.08], [1.65, 0.8, 25.23], [1.65, 3.49, 26.81], [1.64, 5.39, 26.91], [9.87, 0.5, 27.79], [9.83, 2.67, 27.85], [9.86, 10.54, 7.09], [9.86, 8.5, 6.93], [1.64, 8.03, 7.72], [1.64, 6.15, 7.96], [1.64, 8.84, 9.48], [1.64, 10.71, 9.7], [9.86, 5.88, 10.51], [9.86, 8.06, 10.58], [0.0, 10.73, 12.61], [0.0, 8.55, 12.69], [1.64, 8.04, 13.55], [1.64, 6.16, 13.7], [1.64, 8.85, 15.25], [1.64, 10.73, 15.4], [0.0, 5.87, 16.26], [0.0, 8.05, 16.34], [0.0, 10.73, 18.37], [0.0, 8.55, 18.45], [1.64, 8.04, 19.31], [1.64, 6.16, 19.47], [1.64, 8.85, 21.01], [1.64, 10.73, 21.16], [0.0, 5.87, 22.03], [0.0, 8.05, 22.1], [0.02, 10.73, 24.13], [0.01, 8.56, 24.22], [1.67, 8.04, 25.07], [1.64, 6.16, 25.2], [1.7, 8.85, 26.78], [1.65, 10.73, 26.94], [0.0, 5.87, 27.78], [0.04, 8.04, 27.85], [3.29, 5.17, 7.09], [3.29, 3.13, 6.93], [4.93, 2.66, 7.72], [4.93, 0.78, 7.96], [4.93, 3.48, 9.48], [4.93, 5.35, 9.7], [3.29, 0.51, 10.51], [3.29, 2.69, 10.58], [3.29, 5.36, 12.61], [3.29, 3.18, 12.69], [4.93, 2.67, 13.55], [4.93, 0.8, 13.7], [4.93, 3.48, 15.25], [4.93, 5.36, 15.4], [3.29, 0.5, 16.26], [3.29, 2.68, 16.34], [3.29, 5.36, 18.37], [3.29, 3.18, 18.45], [4.93, 2.67, 19.31], [4.93, 0.8, 19.47], [4.93, 3.48, 21.01], [4.93, 5.36, 21.16], [3.29, 0.5, 22.03], [3.29, 2.68, 22.1], [3.29, 5.36, 24.12], [3.28, 3.19, 24.21], [4.93, 2.67, 25.05], [4.94, 0.8, 25.21], [4.91, 3.5, 26.73], [4.88, 5.38, 26.92], [3.32, 0.48, 27.74], [3.31, 2.61, 27.84], [3.29, 10.54, 7.09], [3.29, 8.5, 6.93], [4.93, 8.03, 7.72], [4.93, 6.15, 7.96], [4.93, 8.84, 9.48], [4.93, 10.71, 9.7], [3.29, 5.88, 10.51], [3.29, 8.06, 10.58], [3.29, 10.73, 12.61], [3.29, 8.55, 12.69], [4.93, 8.04, 13.55], [4.93, 6.16, 13.7], [4.93, 8.85, 15.25], [4.93, 10.73, 15.4], [3.29, 5.87, 16.26], [3.29, 8.05, 16.34], [3.29, 10.73, 18.37], [3.29, 8.55, 18.45], [4.93, 8.04, 19.31], [4.93, 6.16, 19.47], [4.93, 8.85, 21.01], [4.93, 10.73, 21.16], [3.29, 5.87, 22.03], [3.29, 8.05, 22.1], [3.29, 0.0, 24.14], [3.29, 8.56, 24.2], [4.94, 8.04, 25.05], [4.93, 6.17, 25.21], [4.96, 8.86, 26.73], [4.99, 0.01, 26.92], [3.26, 5.91, 27.78], [3.35, 8.11, 27.94], [6.57, 5.17, 7.09], [6.58, 3.13, 6.93], [8.22, 2.66, 7.72], [8.22, 0.78, 7.96], [8.22, 3.48, 9.48], [8.22, 5.35, 9.7], [6.58, 0.51, 10.51], [6.58, 2.69, 10.58], [6.58, 5.36, 12.61], [6.58, 3.18, 12.69], [8.22, 2.67, 13.55], [8.22, 0.8, 13.7], [8.22, 3.48, 15.25], [8.22, 5.36, 15.4], [6.58, 0.5, 16.26], [6.58, 2.68, 16.34], [6.58, 5.36, 18.37], [6.58, 3.18, 18.45], [8.22, 2.67, 19.31], [8.22, 0.8, 19.47], [8.22, 3.48, 21.01], [8.22, 5.36, 21.16], [6.58, 0.5, 22.03], [6.58, 2.68, 22.1], [6.57, 5.37, 24.14], [6.58, 3.19, 24.2], [8.21, 2.67, 25.07], [8.23, 0.79, 25.2], [8.18, 3.48, 26.78], [8.22, 5.36, 26.94], [6.61, 0.54, 27.78], [6.52, 2.74, 27.93], [6.57, 10.54, 7.09], [6.58, 8.5, 6.93], [8.22, 8.03, 7.72], [8.22, 6.15, 7.96], [8.22, 8.84, 9.48], [8.22, 10.71, 9.7], [6.58, 5.88, 10.51], [6.58, 8.06, 10.58], [6.58, 10.73, 12.61], [6.58, 8.55, 12.69], [8.22, 8.04, 13.55], [8.22, 6.16, 13.7], [8.22, 8.85, 15.25], [8.22, 10.73, 15.4], [6.58, 5.87, 16.26], [6.58, 8.05, 16.34], [6.58, 10.73, 18.37], [6.58, 8.55, 18.45], [8.22, 8.04, 19.31], [8.22, 6.16, 19.47], [8.22, 8.85, 21.01], [8.22, 10.73, 21.16], [6.58, 5.87, 22.03], [6.58, 8.05, 22.1], [6.58, 10.73, 24.12], [6.59, 8.55, 24.21], [8.23, 8.04, 25.08], [8.22, 6.17, 25.23], [8.22, 8.85, 26.81], [8.23, 0.02, 26.9], [6.55, 5.85, 27.74], [6.56, 7.98, 27.83], [2.51, 6.55, 41.05], [2.5, 9.95, 40.44], [9.01, 9.87, 40.12], [5.86, 9.87, 40.11], [0.01, 1.84, 40.05], [5.0, 1.84, 40.05], [2.51, 2.54, 38.91], [2.51, 6.05, 37.67], [4.09, 0.62, 37.65], [0.93, 0.62, 37.65], [0.02, 8.71, 37.64], [4.99, 8.71, 37.63], [2.51, 9.42, 36.42], [2.51, 2.16, 35.18], [4.14, 7.52, 35.18], [0.87, 7.52, 35.18], [4.97, 10.21, 35.18], [0.04, 10.21, 35.18], [2.53, 5.64, 33.97], [2.51, 9.12, 32.62], [8.97, 9.03, 32.83], [5.87, 9.03, 32.74], [0.08, 0.94, 32.7], [4.96, 0.95, 32.61], [2.5, 1.74, 31.41], [7.44, 0.07, 30.13], [3.83, 10.55, 29.85], [0.82, 10.67, 29.92], [0.05, 8.05, 30.52], [0.04, 2.68, 30.52], [7.44, 1.18, 41.05], [7.44, 4.59, 40.44], [4.08, 4.5, 40.12], [0.93, 4.5, 40.11], [4.94, 7.21, 40.05], [0.07, 7.21, 40.05], [7.44, 7.91, 38.91], [7.44, 0.68, 37.67], [9.02, 5.99, 37.65], [5.86, 5.99, 37.65], [4.96, 3.34, 37.64], [0.06, 3.34, 37.63], [7.44, 4.06, 36.42], [7.44, 7.52, 35.18], [9.08, 2.15, 35.18], [5.81, 2.15, 35.18], [0.04, 4.84, 35.18], [4.97, 4.84, 35.18], [7.42, 0.27, 33.97], [7.44, 3.74, 32.62], [4.08, 3.66, 32.74], [0.97, 3.66, 32.83], [4.99, 6.32, 32.61], [0.0, 6.3, 32.7], [7.45, 7.11, 31.4], [2.51, 5.43, 30.14], [9.13, 5.3, 29.91], [6.09, 5.19, 29.86], [4.91, 2.65, 30.3], [5.02, 8.02, 30.31]], "largest_force_eV_per_A": 0.04}, "run_times": ["structure search with the learned potential PET-MAD and D3 (252 atoms): 655 s on 16 vCPUs (AMD EPYC).", "r²SCAN+rVV10 potentials and edges of a bulk crystal in our DFT code (8 atoms): 5 s on 16 vCPUs (AMD EPYC).", "HSE06 band edges of a bulk crystal in our DFT code (8 atoms): 9 s on 16 vCPUs (AMD EPYC).", "r²SCAN+rVV10 relaxation of a slab in our DFT code, 5 runs (60 to 252 atoms): 71 to 715 s each on 16 vCPUs (AMD EPYC, Intel Xeon).", "r²SCAN+rVV10 single point of a slab in our DFT code, 2 runs (252 atoms): 391 to 840 s each on 60 vCPUs (AMD EPYC, Intel Xeon).", "r²SCAN+rVV10 single point of a slab in our DFT code, 3 runs (60 to 192 atoms): 55 to 296 s each on 16 vCPUs (AMD EPYC, Intel Xeon)."]}